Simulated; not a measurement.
{"material": "I4₁/amd Sn(100) on F-43m DyNiSb(110)", "family": "metals on semiconductors and insulators", "design": {"substrate": "DyNiSb", "film": "Sn", "fit": 1}, "method": "One abrupt interface between two stoichiometric slabs in vacuum, at 0 K, with the film strained to the substrate. Indices are on the axes of each space group's standard setting. Each crystal was relaxed beforehand in r²SCAN+rVV10 in VASP. The learned potential PET-MAD ranked its faces and endings, and with D3 chose the arrangement, and but for magnetic metals and some other magnets set the film's thinning and inner displacements and each slab's far face, which DFT holds as they are. r²SCAN+rVV10 in our DFT code (PAW, 480 eV, dipole correction) relaxed up to 6 Å on each side of the interface, and the same atoms of each slab alone, for up to three pairs of endings. The values are those of the pair with the highest work of separation less the cost of its two cuts, which is the potential's less what the bare slabs gain in DFT. Band edges are those of the unstrained bulk crystals in HSE06, plus any spin–orbit shift from r²SCAN in VASP, lined up by the atoms' potentials in each slab's middle, and followed to the interface along any field there.", "check_against_measurements": {"summary": "The barriers were compared with published measurements on 249 pairs, whatever face was measured and with a pair's two barriers related by its measured gap, and were 0.45 eV off for electrons and 0.53 for holes (root mean square), with the largest misses on wide gaps. Their differences between two substrates under one metal beat predicting none, though for electrons only narrowly without the gaps of over 5 eV, but those between two metals on one substrate didn't: they were 0.44 eV off against 0.38, though 70% of those measured at 0.2 eV or more had the right sign. The works were compared with those of 62 pairs, mostly from liquid drops on ceramics or glass and then raised by 28% (the median by which the solid metals' calculated surface energies exceed their liquids' measured surface tensions), and were 0.76 J/m² too high on average, most of all on nitrides, SiC and diamond, and their differences were worse than predicting none (1.04 against 0.54 J/m²). The dipole is unchecked. Where two metals' barriers were calculated to differ by 0.65 eV or more, the measured difference was typically a third of that, so a ranking of metals is the calculation's, and may not hold in real contacts. The 25 electron barriers that were calculated at 0.6 eV or less, with 1.5 eV or more for holes, were 0.5 eV too low on average. About a fifth of the library was added after this comparison: most of its magnets, ordered alloys and semimetals, every crystal of over 24 atoms, and those with Pr, Nd or a noble gas. Eleven electron barriers with those metals, seven of them Cr's, were then 0.77 eV off, or 0.43 without Cr on BN, which was 2.2 eV too low. Three more were stopped unfinished.", "properties": {"electron barrier": {"bar": "missed, with an error in a change of substrate of 0.63 eV, against a bar of 0.40 and 1.31 for predicting no change", "least_change_taken_as_resolved": "0.65 eV"}, "hole barrier": {"bar": "missed, with an error in a change of substrate of 0.80 eV, against a bar of 0.40 and 1.71 for predicting no change", "least_change_taken_as_resolved": "0.8 eV"}}, "failed": {"a barrier's change between two metals on one substrate": "an error of 0.44 eV, against a bar of 0.40 and 0.38 for predicting no change", "work of separation": "an error in a change of 1.04 J/m², against a bar of 0.45 and 0.54 for predicting no change"}}, "known_limit": "Against measurements of liquid metals on crystals with a gap, this method's works of separation did worse than predicting no change. They are those of ideal, clean faces, and can be many times the measured ones, above all on diamond, SiC and nitrides. Where our DFT code holds a lanthanide's 4f shell in the core, it uses pslibrary's PAW files with an added f projector. That projector was set by agreement with VASP, so a repeat in VASP isn't wholly independent.", "warnings": ["The 4f electrons of Dy are held in the core, as for a trivalent atom, by pslibrary's PAW files with an added f projector that was set by agreement with VASP.", "Nothing tests how far the two crystals would react in time, or whether this interface could be grown. Other faces, endings or oxygen contents can give very different values."], "caution": "Some of these results are doubtful; see the notes after them.", "substrate": {"formula": "DyNiSb", "space_group": "F-43m", "lattice_lengths_A": [6.294, 6.294, 6.294], "face": "(110)", "cells_in_the_ending": 1, "outer_planes_before_relaxing": "DyNiSb, DyNiSb at 2.2 Å", "on_the_relaxed_bare_face": "each element's outermost atom lies at a depth of 0.0 Å for Sb, 0.1 Å for Dy and 0.3 Å for Ni", "hse06_gap_eV": 0.43, "r2scan_rvv10_gap_without_spin_orbit_coupling_eV": 0.41, "spin_orbit_coupling_included": true, "bare_ionisation_energy_eV": 3.87, "bare_electron_affinity_eV": 3.44}, "film": {"formula": "Sn", "space_group": "I4_1/amd", "lattice_lengths_A": [5.836, 5.836, 3.185], "face": "(100)", "cells_in_the_ending": 1, "outer_planes_before_relaxing": "Sn₂, Sn₂ at 2.9 Å", "note": "The lattice lengths are the unstrained crystal's, and the bare levels the strained film's.", "bare_work_function_eV": 4.07}, "fit": "6 cells of Sn(100) on 4 of DyNiSb(110), with [001] along [001], in 112.0 Å² and 168 atoms; the film is strained by +1.7% and −1.2% in the plane and −0.4% along its normal", "values": {"electron_barrier_eV": 0.32, "hole_barrier_eV": 0.11, "work_of_separation_J_per_m2": 1.39, "shortest_distance_across_A": 2.59, "interface_dipole_eV": 0.31}, "standard_errors": {}, "definitions": {"electron_barrier_eV": "The substrate's conduction edge less the Fermi level.", "hole_barrier_eV": "The Fermi level less the substrate's valence edge.", "work_of_separation_J_per_m2": "The energy to part the interface into two relaxed slabs, with the film still strained.", "shortest_distance_across_A": "The shortest distance between an atom of the substrate and one of the film.", "interface_dipole_eV": "How far joining raises the film's levels against the substrate's, from where a common vacuum level puts them."}, "search": ["the learned potential PET-MAD, with D3's dispersion, relaxed 32 placings, and has a work of separation of 1.45 J/m² for this one", "DyNiSb ends, before relaxing and in one cell of its face, in DyNiSb, DyNiSb at 2.2 Å", "Sn ends, before relaxing and in one cell of its face, in Sn₂, Sn₂ at 2.9 Å", "the potential has no spin, and was given Y in place of Dy"], "other_endings": [], "bonding": "shortest distance across 2.59 Å (Sn–Ni, the film's atom first); contacts within 1.17 times their covalent radii and 0.7 Å of both atoms' shortest: Sn–Ni 3.6 per nm² at 2.59–2.64 Å, Sn–Sb 1.8 per nm² at 2.99–3.04 Å, Sn–Dy 10.7 per nm² at 3.11–3.65 Å", "structure": {"cell_A": [[0.0, 6.294, 0.0], [-17.801, 0.0, 0.0], [0.0, 0.0, 44.8]], "symbols": "Dy Ni Sb Dy Ni Sb Dy Ni Sb Dy Ni Sb Dy Ni Sb Dy Ni Sb Dy Ni Sb Dy Ni Sb Dy Ni Sb Dy Ni Sb Dy Ni Sb Dy Ni Sb Dy Ni Sb Dy Ni Sb Dy Ni Sb Dy Ni Sb Dy Ni Sb Dy Ni Sb Dy Ni Sb Dy Ni Sb Dy Ni Sb Dy Ni Sb Dy Ni Sb Dy Ni Sb Dy Ni Sb Dy Ni Sb Dy Ni Sb Dy Ni Sb Dy Ni Sb Dy Ni Sb Dy Ni Sb Dy Ni Sb Dy Ni Sb Dy Ni Sb Dy Ni Sb Dy Ni Sb Dy Ni Sb Dy Ni Sb Dy Ni Sb Dy Ni Sb Sn Sn Sn Sn Sn Sn Sn Sn Sn Sn Sn Sn Sn Sn Sn Sn Sn Sn Sn Sn Sn Sn Sn Sn Sn Sn Sn Sn Sn Sn Sn Sn Sn Sn Sn Sn Sn Sn Sn Sn Sn Sn Sn Sn Sn Sn Sn Sn", "substrate_atoms": 120, "positions_from_the_learned_potential_A": [[-11.13, 3.19, 6.79], [-13.35, 1.51, 6.98], [-11.13, 0.06, 6.73], [-13.35, 6.29, 9.04], [-11.13, 4.7, 9.04], [-8.9, 3.16, 9.02], [-11.13, 3.15, 11.27], [-8.9, 1.57, 11.27], [-11.13, 0.0, 11.27], [-13.35, 0.0, 13.5], [-11.13, 4.72, 13.5], [-13.35, 3.15, 13.5], [-11.13, 3.15, 15.72], [-13.35, 1.57, 15.72], [-11.13, 0.0, 15.72], [-13.35, 0.0, 17.95], [-11.13, 4.72, 17.95], [-13.35, 3.15, 17.95], [-11.13, 3.15, 20.17], [-13.35, 1.57, 20.17], [-11.13, 0.0, 20.17], [-13.35, 6.28, 22.41], [-11.12, 4.73, 22.38], [-13.35, 3.13, 22.38], [-11.11, 3.15, 24.58], [-13.34, 1.57, 24.61], [-11.12, 0.02, 24.69], [-13.36, 0.16, 27.01], [-11.14, 4.73, 26.78], [-13.34, 3.26, 26.7], [-6.68, 3.19, 6.79], [-8.9, 1.51, 6.98], [-6.68, 0.06, 6.73], [-8.9, 6.29, 9.04], [-6.68, 4.7, 9.04], [-4.45, 3.16, 9.02], [-6.68, 3.15, 11.27], [-4.45, 1.57, 11.27], [-6.68, 0.0, 11.27], [-8.9, 0.0, 13.5], [-6.68, 4.72, 13.5], [-8.9, 3.15, 13.5], [-6.68, 3.15, 15.72], [-8.9, 1.57, 15.72], [-6.68, 0.0, 15.72], [-8.9, 0.0, 17.95], [-6.68, 4.72, 17.95], [-8.9, 3.15, 17.95], [-6.68, 3.15, 20.17], [-8.9, 1.57, 20.17], [-6.68, 0.0, 20.17], [-8.9, 0.01, 22.42], [-6.68, 4.73, 22.38], [-8.9, 3.15, 22.38], [-6.69, 3.16, 24.58], [-8.9, 1.56, 24.68], [-6.67, 0.02, 24.69], [-8.9, 0.1, 27.03], [-6.66, 4.73, 26.78], [-8.9, 3.29, 26.79], [-2.23, 3.19, 6.79], [-4.45, 1.51, 6.98], [-2.23, 0.06, 6.73], [-4.45, 6.29, 9.04], [-2.23, 4.7, 9.04], [-0.0, 3.16, 9.02], [-2.23, 3.15, 11.27], [-0.0, 1.57, 11.27], [-2.23, 0.0, 11.27], [-4.45, 0.0, 13.5], [-2.23, 4.72, 13.5], [-4.45, 3.15, 13.5], [-2.23, 3.15, 15.72], [-4.45, 1.57, 15.72], [-2.23, 0.0, 15.72], [-4.45, 0.0, 17.95], [-2.23, 4.72, 17.95], [-4.45, 3.15, 17.95], [-2.23, 3.15, 20.17], [-4.45, 1.57, 20.17], [-2.23, 0.0, 20.17], [-4.45, 6.28, 22.41], [-2.22, 4.72, 22.39], [-4.45, 3.13, 22.38], [-2.22, 3.13, 24.58], [-4.46, 1.57, 24.61], [-2.22, 6.29, 24.69], [-4.43, 0.16, 27.01], [-2.24, 4.69, 26.77], [-4.47, 3.26, 26.7], [-15.58, 3.19, 6.79], [-0.0, 1.51, 6.98], [-15.58, 0.06, 6.73], [-17.8, 6.29, 9.04], [-15.58, 4.7, 9.04], [-13.35, 3.16, 9.02], [-15.58, 3.15, 11.27], [-13.35, 1.57, 11.27], [-15.58, 0.0, 11.27], [0.0, 0.0, 13.5], [-15.58, 4.72, 13.5], [0.0, 3.15, 13.5], [-15.58, 3.15, 15.72], [0.0, 1.57, 15.72], [-15.58, 0.0, 15.72], [0.0, 0.0, 17.95], [-15.58, 4.72, 17.95], [0.0, 3.15, 17.95], [-15.58, 3.15, 20.17], [0.0, 1.57, 20.17], [-15.58, 0.0, 20.17], [-17.8, 6.29, 22.42], [-15.58, 4.72, 22.39], [-0.0, 3.14, 22.39], [-15.58, 3.13, 24.58], [-17.8, 1.54, 24.68], [-15.58, 0.0, 24.69], [-17.8, 0.08, 27.03], [-15.56, 4.7, 26.77], [-17.8, 3.27, 26.79], [-11.86, 0.36, 38.07], [-14.83, 3.55, 38.07], [-14.82, 4.94, 35.33], [-11.86, 5.27, 35.33], [-11.84, 0.2, 32.18], [-14.81, 3.79, 32.3], [-15.02, 4.94, 29.29], [-11.68, 5.08, 29.32], [-5.93, 0.36, 38.07], [-8.89, 3.55, 38.07], [-8.89, 4.94, 35.33], [-5.92, 5.27, 35.33], [-5.93, 0.2, 32.18], [-8.88, 3.51, 32.53], [-8.89, 5.23, 30.08], [-6.1, 5.1, 29.32], [-17.79, 0.36, 38.07], [-2.96, 3.55, 38.07], [-2.95, 4.94, 35.33], [-17.79, 5.27, 35.33], [-17.78, 0.39, 32.64], [-2.95, 3.79, 32.29], [-2.76, 4.94, 29.29], [-17.79, 5.36, 30.09], [-11.86, 3.51, 38.07], [-14.83, 0.4, 38.07], [-14.82, 1.8, 35.33], [-11.86, 2.12, 35.33], [-11.87, 3.39, 32.46], [-14.81, 0.57, 32.4], [-14.85, 1.81, 29.65], [-11.87, 2.02, 29.54], [-5.93, 3.51, 38.07], [-8.89, 0.4, 38.07], [-8.89, 1.8, 35.33], [-5.92, 2.12, 35.33], [-5.89, 3.38, 32.46], [-8.88, 0.48, 32.59], [-8.88, 2.11, 29.59], [-5.89, 2.05, 29.52], [-17.79, 3.51, 38.07], [-2.96, 0.4, 38.07], [-2.95, 1.8, 35.33], [-17.79, 2.12, 35.33], [-17.78, 3.41, 32.49], [-2.95, 0.57, 32.41], [-2.91, 1.8, 29.66], [-17.78, 2.19, 29.57]], "relaxed_positions_A": [[-11.13, 3.19, 6.79], [-13.35, 1.51, 6.98], [-11.13, 0.06, 6.73], [-13.35, 6.29, 9.04], [-11.13, 4.7, 9.04], [-8.9, 3.16, 9.02], [-11.13, 3.15, 11.27], [-8.9, 1.57, 11.27], [-11.13, 0.0, 11.27], [-13.35, 0.0, 13.5], [-11.13, 4.72, 13.5], [-13.35, 3.15, 13.5], [-11.13, 3.15, 15.72], [-13.35, 1.57, 15.72], [-11.13, 0.0, 15.72], [-13.35, 0.0, 17.95], [-11.13, 4.72, 17.95], [-13.35, 3.15, 17.95], [-11.13, 3.15, 20.17], [-13.35, 1.57, 20.17], [-11.13, 0.0, 20.17], [-13.35, 6.29, 22.4], [-11.12, 4.73, 22.38], [-13.35, 3.14, 22.37], [-11.11, 3.16, 24.57], [-13.35, 1.56, 24.59], [-11.13, 0.03, 24.66], [-13.39, 0.16, 26.94], [-11.14, 4.76, 26.75], [-13.33, 3.25, 26.68], [-6.68, 3.19, 6.79], [-8.9, 1.51, 6.98], [-6.68, 0.06, 6.73], [-8.9, 6.29, 9.04], [-6.68, 4.7, 9.04], [-4.45, 3.16, 9.02], [-6.68, 3.15, 11.27], [-4.45, 1.57, 11.27], [-6.68, 0.0, 11.27], [-8.9, 0.0, 13.5], [-6.68, 4.72, 13.5], [-8.9, 3.15, 13.5], [-6.68, 3.15, 15.72], [-8.9, 1.57, 15.72], [-6.68, 0.0, 15.72], [-8.9, 0.0, 17.95], [-6.68, 4.72, 17.95], [-8.9, 3.15, 17.95], [-6.68, 3.15, 20.17], [-8.9, 1.57, 20.17], [-6.68, 0.0, 20.17], [-8.9, 0.01, 22.42], [-6.68, 4.74, 22.37], [-8.9, 3.15, 22.38], [-6.69, 3.16, 24.57], [-8.9, 1.56, 24.66], [-6.67, 0.03, 24.66], [-8.9, 0.07, 26.99], [-6.66, 4.77, 26.75], [-8.9, 3.28, 26.76], [-2.23, 3.19, 6.79], [-4.45, 1.51, 6.98], [-2.23, 0.06, 6.73], [-4.45, 6.29, 9.04], [-2.23, 4.7, 9.04], [-0.0, 3.16, 9.02], [-2.23, 3.15, 11.27], [0.0, 1.57, 11.27], [-2.23, 0.0, 11.27], [-4.45, 0.0, 13.5], [-2.23, 4.72, 13.5], [-4.45, 3.15, 13.5], [-2.23, 3.15, 15.72], [-4.45, 1.57, 15.72], [-2.23, 0.0, 15.72], [-4.45, 0.0, 17.95], [-2.23, 4.72, 17.95], [-4.45, 3.15, 17.95], [-2.23, 3.15, 20.17], [-4.45, 1.57, 20.17], [-2.23, 0.0, 20.17], [-4.45, 6.29, 22.4], [-2.22, 4.72, 22.38], [-4.45, 3.14, 22.37], [-2.22, 3.12, 24.57], [-4.45, 1.56, 24.59], [-2.22, 6.28, 24.66], [-4.41, 0.16, 26.94], [-2.24, 4.69, 26.75], [-4.48, 3.26, 26.68], [-15.58, 3.19, 6.79], [-0.0, 1.51, 6.98], [-15.58, 0.06, 6.73], [-17.8, 6.29, 9.04], [-15.58, 4.7, 9.04], [-13.35, 3.16, 9.02], [-15.58, 3.15, 11.27], [-13.35, 1.57, 11.27], [-15.58, 0.0, 11.27], [0.0, 0.0, 13.5], [-15.58, 4.72, 13.5], [0.0, 3.15, 13.5], [-15.58, 3.15, 15.72], [0.0, 1.57, 15.72], [-15.58, 0.0, 15.72], [0.0, 0.0, 17.95], [-15.58, 4.72, 17.95], [0.0, 3.15, 17.95], [-15.58, 3.15, 20.17], [0.0, 1.57, 20.17], [-15.58, 0.0, 20.17], [-17.8, 6.29, 22.41], [-15.58, 4.72, 22.38], [0.0, 3.14, 22.38], [-15.58, 3.12, 24.57], [-17.8, 1.52, 24.67], [-15.58, -0.01, 24.66], [-17.8, 0.01, 27.0], [-15.56, 4.69, 26.75], [-17.8, 3.22, 26.75], [-11.85, 0.33, 38.17], [-14.82, 3.51, 38.17], [-14.81, 4.91, 35.43], [-11.85, 5.24, 35.43], [-11.84, 0.08, 32.17], [-14.84, 3.93, 32.3], [-15.0, 4.93, 29.27], [-11.7, 5.25, 29.27], [-5.92, 0.33, 38.17], [-8.89, 3.51, 38.17], [-8.88, 4.91, 35.43], [-5.92, 5.24, 35.43], [-5.92, 0.07, 32.18], [-8.88, 3.44, 32.61], [-8.89, 5.24, 30.08], [-6.08, 5.26, 29.28], [-17.79, 0.33, 38.17], [-2.95, 3.51, 38.17], [-2.95, 4.91, 35.43], [-17.78, 5.24, 35.43], [-17.78, 0.34, 32.69], [-2.93, 3.93, 32.3], [-2.77, 4.93, 29.26], [-17.79, 5.38, 30.08], [-11.85, 3.47, 38.17], [-14.82, 0.37, 38.17], [-14.81, 1.76, 35.43], [-11.85, 2.09, 35.43], [-11.89, 3.26, 32.56], [-14.79, 0.72, 32.49], [-14.83, 1.77, 29.67], [-11.89, 2.16, 29.61], [-5.92, 3.47, 38.17], [-8.89, 0.37, 38.17], [-8.88, 1.76, 35.43], [-5.92, 2.09, 35.43], [-5.88, 3.25, 32.56], [-8.88, 0.4, 32.66], [-8.88, 2.13, 29.56], [-5.86, 2.17, 29.58], [-17.79, 3.47, 38.17], [-2.95, 0.37, 38.17], [-2.95, 1.76, 35.43], [-17.78, 2.09, 35.43], [-17.78, 3.35, 32.57], [-2.98, 0.72, 32.5], [-2.93, 1.76, 29.68], [-17.78, 2.16, 29.54]], "largest_force_eV_per_A": 0.025}, "notes_on_the_results": {"warnings": ["In the joined cell, through much of the slab of Sn, some distances between neighbours have changed by about 0.3 Å beyond any strain, so it may no longer have the structure that is named."]}, "run_times": ["structure search with the learned potential PET-MAD and D3 (168 atoms): 144 s on 16 vCPUs (AMD EPYC).", "r²SCAN+rVV10 potentials and edges of a bulk crystal in our DFT code (3 atoms): 6 s on 16 vCPUs (AMD EPYC).", "HSE06 band edges of a bulk crystal in our DFT code (3 atoms): 20 s on 16 vCPUs (AMD EPYC).", "r²SCAN+rVV10 relaxation of a slab in our DFT code, 3 runs (48 to 168 atoms): 115 to 1,451 s each on 16 vCPUs (Intel Xeon).", "r²SCAN+rVV10 single point of a slab in our DFT code (168 atoms): 336 s on 60 vCPUs (Intel Xeon).", "r²SCAN+rVV10 single point of a slab in our DFT code, 2 runs (48 to 120 atoms): 93 to 476 s each on 16 vCPUs (Intel Xeon)."]}